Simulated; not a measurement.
{"what": "One Kr atom of 25 eV hits a rearranged form of amorphous SiO₂ with F, along the normal, as an ion from a plasma would", "aimed_at": "a point 0.1 Å from the highest Si atom", "series": "Other records change one of the energy, the projectile, the angle, the aim and the surface.", "method": "Born–Oppenheimer dynamics on r²SCAN forces from plane-wave PAW DFT in VASP, at a cutoff of 400 eV, with the PAW files O_GW_new, Si_GW, H_GW, F_GW_new and Kr_GW, the Γ point, Gaussian smearing of 0.08 eV and no dipole correction. Our script moved the atoms by velocity Verlet, with a varying time step. The slab was relaxed in r²SCAN, to forces of 0.12 eV/Å, and starts at rest, with no thermal or zero-point motion. The Kr arrives as a neutral atom with 25 eV far from the surface, and stands for an ion that has been neutralised on its way in. The atoms at the slab's back are on weak springs, with friction and a mass of at least 16 daltons, so that they take up the shock as a deep solid would. Atoms over 6.8 Å to the side of the first contact have a weaker friction, which takes up what would have spread sideways, unless the projectile has touched them or they're off their sites. Spin-polarised states are tried as atoms come loose. They're also tried every 70 steps while a bond is broken. From 142 fs on, up to 32 more trials come every four steps while a recoil of B, C, N, O, S, Se, Mo or W that has been torn from its bonds has no moment, or has come back with a high spin (when a lower one is tried), and up to 20 of them every ten steps while a bond is broken and there's no spin. A torn recoil counts as loose. If a trial's state is lower, and the atom or group that gains the moment is loose, that gets the difference back as motion, having been pulled back by too high a state. Otherwise the difference is lost. Whatever comes clear of the slab is taken out of the cell, and its energy is corrected for the rest of its way by calculating it and the slab apart. The run ends 60 fs after the last atom had 1 eV or was on its way out, or at a limit of time or steps. It goes on for up to 510 fs after the hardest collision while a halogen, or a projectile heavier than He, is driven in and most of the energy is potential, since it may then rebound. If a bond has changed, an atom other than H is over 2 Å from its place, or the slab has gained or lost an atom, it's then relaxed with its back held, which is a sudden quench.", "surface": "The slab was cut from a glass that the learned potential PET-MAD-S 1.6 quenched from the melt, and that r²SCAN+rVV10 relaxed to zero stress. Its lower part is held, and the cut bonds there are capped with H or OH. That potential chose which silanols to condense, and annealed the top, and r²SCAN+rVV10 then chose among several forms. F took the place of every silanol's OH, and one Si bears two. This is one patch of 1.5 nm² of one glass, whose sites differ from each other and from other patches'. It has strained small rings, and hollows about 5 Å deep. Its highest filled level lies at its back. All that, and any count in its name, describes the surface as it was first made. A further search with nothing added, on learned potentials and then in DFT, found a rearranged form, which is the start here. Its energy against the first, in eV a cell, is -1.61 in r²SCAN+rVV10, -1.81 in RPBE and -1.60 in rev-vdW-DF2. Back bonds broken: 3 Si–O. New ones: 3 Si–O. A real surface needn't have this form. For this impact it was repeated sideways, to 2 times the area. The cell is Si₅₈O₁₀₈F₁₂H₁₂, over 290 Å², and 10.7 Å thick. Here only 38 atoms count as its back, and the rest are free.", "known_errors": "This is one trajectory, and no yield or mean. The first collision changes smoothly with the aim and the energy, but what leaves and what damage stays can change wholly with a shift of a few tenths of an Å, as a real surface's vibrations would bring. The surface is undamaged, where one under a plasma is soon disordered. The electrons stay in their ground state, so an ion's neutralisation energy and any heating of the electrons are left out. Along the part of its path that lies no more than 1 Å outside the slab, Lindhard and Scharff's formula puts the projectile's loss to them at 0.3 eV (1% of its energy), which is only a rough guide for so slow an atom, and ignores the slab's gap, which should lessen it. The usual cells' sizes and frictions were tested with the learned potential NEP89 and a ZBL repulsion, on 780 impacts of Ar at 25 to 75 eV on 13 surfaces, against cells of about 800 to 1,500 atoms, which for the amorphous ones were wider but no deeper. The projectile's fate was the same in 97%, and the energy that it kept differed by a mean 0.4% of the impact's. Where either cell lost an atom off its top, both lost as many in about 70%. The counts of broken bonds differed by 28% of their mean. This sort of impact hasn't been checked against measurements.", "doubts": ["Some of these results are doubtful; see the notes after them."], "depths": "Depths count down from the host's top, which is the highest atom of its own elements in the slab at rest, outside any loose molecule, and are negative above that. Bonds are judged by distance.", "first_atoms_near_the_line_of_flight_in_r²SCAN": [{"atom": "F", "depth_Å": -0.84, "off_the_line_by_Å": 0.89, "bonded_to": "1 Si", "its_shortest_bond_Å": 1.57, "Bader_charge_e": -0.82}, {"atom": "Si", "depth_Å": 0.43, "off_the_line_by_Å": 0.1, "bonded_to": "3 O and 1 F", "its_shortest_bond_Å": 1.57, "Bader_charge_e": 3.24}, {"atom": "O", "depth_Å": 0.0, "off_the_line_by_Å": 1.64, "bonded_to": "2 Si", "its_shortest_bond_Å": 1.61, "Bader_charge_e": -1.61}, {"atom": "O", "depth_Å": 0.82, "off_the_line_by_Å": 1.48, "bonded_to": "2 Si", "its_shortest_bond_Å": 1.61, "Bader_charge_e": -1.61}], "outcome_in_r²SCAN": "The Kr is reflected, and keeps 0.54 eV (2.1% of its energy). Nothing else leaves within 468 fs. Once relaxed, atoms of the slab that have moved by over 1 Å: 1 Si, 3 O and 2 F (the deepest began 2.0 Å beneath the host's top). The furthest move is 7.35 Å. Bonds between its remaining atoms that are broken: 1 Si–F. New ones: 1 Si–F and 1 Si–O (1.66 to 1.77 Å).", "the_trajectory_in_r²SCAN": {"fs": 468, "steps": 178, "the_projectile's_greatest_depth_Å": -0.73, "its_closest_approaches_Å": {"F": 1.88, "O": 2.09, "Si": 1.89}, "falls_to_a_lower_electronic_state": ["0.02 eV at 79 fs, of which 0.02 went back into motion"], "what_came_clear": [{"what": "Kr", "through": "the top", "clear_after_fs": 342, "kinetic_energy_far_away_eV": 0.54, "degrees_from_the_normal": 36, "turned_by_degrees": 144, "cost_of_the_rest_of_its_way_when_taken_out_eV": 0.01}], "greatest_kinetic_energy_of_one_of_the_slab's_atoms_eV": {"O": {"in_the_trajectory": 1.46, "from_a_head-on_collision_of_two_free_atoms": 13.46}, "Si": {"in_the_trajectory": 1.84, "from_a_head-on_collision_of_two_free_atoms": 18.8}, "F": {"in_the_trajectory": 7.85, "from_a_head-on_collision_of_two_free_atoms": 15.07}}, "where_the_energy_is_at_the_end_eV": {"the_motion_of_all_that_left": 0.54, "the_motion_of_all_that_stayed": 5.06, "potential_energy": 9.36, "taken_up_by_friction": 10.86, "lost_in_changes_of_electronic_state": 0.0, "lost_by_the_total's_error": -0.81}, "some_steps": {"columns": ["fs", "the projectile's depth, Å", "its kinetic energy, eV", "its nearest atom, Å", "the slab's kinetic energy, eV", "the potential energy, eV"], "rows": [[1.3, -4.1, 25.01, "F 3.37", 0.0, -0.01], [9.8, -3.45, 24.87, "F 2.75", 0.0, 0.11], [18.5, -2.8, 23.5, "F 2.18", 0.09, 1.38], [27.7, -2.16, 17.56, "F 1.88", 2.67, 4.76], [39.6, -1.5, 10.91, "Si 2.09", 8.48, 5.55], [50.5, -1.05, 4.67, "Si 1.89", 9.23, 11.05], [57.6, -0.88, 1.84, "Si 1.96", 10.33, 12.8], [97.9, -0.75, 0.35, "O 3.00", 10.2, 14.4], [139.5, -0.92, 0.39, "F 2.61", 8.52, 15.82], [179.7, -1.23, 0.5, "F 3.04", 8.02, 15.21], [263.7, -1.98, 0.55, "F 3.35", 7.57, 12.86], [305.7, -2.37, 0.55, "F 3.60", 6.49, 12.67], [347.7, null, null, null, 6.27, 11.49], [431.7, null, null, null, 5.2, 10.04]]}}, "the_hardest_collision": {"about": "The step with the greatest force on the projectile, before anything had left. Its potential energy counts from the slab at rest and the projectile far away, and is a single point in each method on r²SCAN's structures.", "fs": 50.5, "depth_Å": -1.05, "nearest_atom": "Si", "distance_Å": 1.89, "r²SCAN_force_eV_per_Å": 17.5, "the_projectile's_kinetic_energy_eV": 4.67, "potential_energy_eV": {"r²SCAN": 11.06, "r²SCAN+rVV10": 10.92, "PBEsol": 10.51, "RPBE": 11.4}, "the_methods'_spread": "0.89 eV, which is 4% of the impact's energy"}, "afterwards": {"about": "The slab was relaxed in r²SCAN to forces of 0.07 eV/Å, which can leave a few tenths of an eV of strain. The lasting energy is that of this slab, and of each atom or group that was taken out, relaxed and at rest, over the untouched slab's and the free projectile's. The other methods' are single points on r²SCAN's structures.", "lasting_energy_eV (negative is downhill)": {"r²SCAN": 5.54, "r²SCAN+rVV10": 5.36, "PBEsol": 5.14, "RPBE": 5.89}, "methods_on_its_sign": "they agree", "starting_places_with_no_like_atom_within_1_Å": "1 Si, 3 O and 2 F", "the_furthest_moves_of_over_1_Å": ["F from 0.50 -0.74 0.84 to 4.79 -2.98 -4.69", "O from -1.56 0.50 0.00 to -1.57 1.06 -2.51", "F from -3.69 2.02 0.21 to -1.72 0.89 0.06", "Si from -0.09 -0.03 -0.43 to -0.18 0.31 -2.48", "O from -2.27 1.99 -1.99 to -2.96 2.77 -1.31", "O from 0.88 1.19 -0.82 to 0.97 1.25 -2.02"]}, "starting_structure": {"about": "36 atoms at and beneath the first contact, relaxed in r²SCAN. All places are in Cartesian Å, with x and y from the aim, and z from the host's top. The line of flight crosses x = y = 0 at z = -0.43.", "cell": [[11.864, 12.041, 0.0], [-12.232, 12.041, 0.0], [0.0, 0.0, 24.7]], "r²SCAN_gap_on_these_k-points_eV": 6.52, "atoms": ["F 0.50 -0.74 0.84", "F -3.69 2.02 0.21", "O -1.56 0.50 0.00", "Si -0.09 -0.03 -0.43", "F 3.45 0.91 -0.51", "Si -2.84 1.12 -0.76", "O 0.88 1.19 -0.82", "O 2.52 3.25 -1.22", "O -3.81 -0.07 -1.27", "Si 2.33 1.65 -1.35", "F -3.66 -2.64 -1.39", "O -0.21 -1.11 -1.64", "O -2.27 1.99 -1.99", "O -3.66 4.17 -2.00", "Si -3.74 -1.34 -2.26", "Si 2.75 4.45 -2.29", "O 1.31 5.00 -2.78", "Si -2.58 3.32 -2.86", "O 2.48 1.29 -2.91", "Si -0.78 -1.40 -3.13", "O -1.18 4.07 -3.13", "O -5.10 -1.45 -3.13", "O -2.39 -1.25 -3.16", "O 4.81 0.17 -3.39", "O -0.34 -2.90 -3.55", "O 3.59 3.91 -3.60", "Si 0.00 5.01 -3.73", "Si 3.38 0.58 -4.04", "O -0.12 -0.36 -4.19", "O -3.24 2.88 -4.27", "O -4.75 0.74 -4.32", "Si -0.84 -4.14 -4.48", "O 2.50 -0.69 -4.56", "Si 1.06 -0.43 -5.29", "O 1.18 0.94 -6.14", "O 0.75 -1.59 -6.35"]}, "notes_on_the_results": {"doubts": ["The total energy rose by up to 0.82 eV (3% of the impact's energy)."]}, "run_times": ["r²SCAN relaxation in VASP, 2 runs (190 atoms): 3,731 to 4,796 s each on 32 vCPUs (AMD EPYC, Intel Xeon).", "single points of a free atom or molecule in VASP, in several spin states (r²SCAN) (1 atoms): 33 s on 16 vCPUs (AMD EPYC).", "a leg of a r²SCAN trajectory in VASP, 8 runs (191 atoms): 1,156 to 11,167 s each on 32 vCPUs (AMD EPYC, Intel Xeon).", "r²SCAN relaxation in VASP, after an impact (190 atoms): 4,615 s on 32 vCPUs (AMD EPYC).", "single points in VASP (r²SCAN, r²SCAN+rVV10, PBEsol, RPBE), 3 runs (190 to 191 atoms): 587 to 1,447 s each on 32 vCPUs (AMD EPYC, Intel Xeon).", "single points of a free atom or molecule in VASP, in several spin states (r²SCAN, r²SCAN+rVV10, PBEsol, RPBE) (1 atoms): 46 s on 16 vCPUs (AMD EPYC).", "r²SCAN single point in VASP, with Bader's charges by critic2 (190 atoms): 680 s on 32 vCPUs (AMD EPYC)."]}